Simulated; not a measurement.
{"material": "R-3m Sr₂NBr(10-14) on Pnma Sb₂Se₃(101)", "family": "junctions of semiconductors and insulators", "design": {"substrate": "Sb2Se3", "film": "Sr2NBr", "fit": 1}, "method": "One abrupt interface between two stoichiometric slabs in vacuum, at 0 K, with the film strained to the substrate. Indices are on the axes of each space group's standard setting. Each crystal was relaxed beforehand in r²SCAN+rVV10 in VASP. The learned potential PET-MAD ranked its faces and endings, and with D3 chose the arrangement, and but for magnetic metals and some other magnets set the film's thinning and inner displacements and each slab's far face, which DFT holds as they are. r²SCAN+rVV10 in our DFT code (PAW, 480 eV, dipole correction) relaxed up to 6 Å on each side of the interface, and the same atoms of each slab alone, for up to three pairs of endings. The values are those of the pair with the highest work of separation less the cost of its two cuts, which is the potential's less what the bare slabs gain in DFT. Band edges are those of the unstrained bulk crystals in HSE06, plus any spin–orbit shift from r²SCAN in VASP, lined up by the atoms' potentials in each slab's middle, and followed to the interface along any field there.", "check_against_measurements": {"summary": "The valence offsets were compared with published measurements on 103 pairs, whatever face was measured, and the conduction offsets on 40, many of them derived from measured gaps. They were 0.91 and 0.93 eV off (root mean square). Half of the valence offsets were within 0.38 eV, but 19 missed by over 1 eV, and the worst by 3.9 eV. Sorted afterwards, those with a face that is said to be made neutral by a partly filled plane, or with a warning of a field, did no better than predicting no change, and those with a gap of over 6 eV were about 1.2 eV off. The work and the dipole are unchecked. About a fifth of the library was added after this comparison: most of its magnets, ordered alloys and semimetals, every crystal of over 24 atoms, and those with Pr, Nd or a noble gas.", "properties": {"valence offset": {"bar": "missed, with a mean error in a change of 0.92 eV, against a bar of 0.35 and 1.76 for predicting no change", "least_change_taken_as_resolved": "0.95 eV"}, "conduction offset": {"bar": "missed, with a mean error in a change of 0.70 eV, against a bar of 0.35 and 1.42 for predicting no change", "least_change_taken_as_resolved": "0.95 eV"}}}, "known_limit": "Our DFT code often warns that a k-mesh, which is shifted off Γ, lacks the crystal's symmetry. For 107 bulk crystals with that warning, the HSE06 gaps were within 0.1 eV of VASP's. Its effect on the slabs is untested.", "warnings": ["Nothing tests how far the two crystals would react in time, or whether this interface could be grown. Other faces, endings or oxygen contents can give very different values."], "caution": "Some of these results are doubtful; see the notes after them.", "substrate": {"formula": "Sb2Se3", "space_group": "Pnma", "lattice_lengths_A": [11.993, 3.991, 11.636], "face": "(101)", "cells_in_the_ending": 1, "outer_planes_before_relaxing": "Se, Se at 1.4 Å, Sb at 1.8 Å, SbSe at 2.2 Å", "on_the_relaxed_bare_face": "each element's outermost atom lies at a depth of 0.0 Å for Se and 1.7 Å for Sb", "hse06_gap_eV": 1.34, "r2scan_rvv10_gap_without_spin_orbit_coupling_eV": 1.12, "spin_orbit_coupling_included": true, "bare_ionisation_energy_eV": 5.89, "bare_electron_affinity_eV": 4.55}, "film": {"formula": "Sr2NBr", "space_group": "R-3m", "lattice_lengths_A": [3.923, 3.923, 21.849], "face": "(10-14)", "cells_in_the_ending": 1, "outer_planes_before_relaxing": "SrNBr, Sr at 0.5 Å, SrNBr at 3.1 Å", "on_the_relaxed_bare_face": "each element's outermost atom lies at a depth of 0.0 Å for Br, 0.1 Å for Sr and 0.5 Å for N", "note": "The lattice lengths are the unstrained crystal's, and the bare levels the strained film's.", "hse06_gap_eV": 2.88, "r2scan_rvv10_gap_without_spin_orbit_coupling_eV": 2.2, "spin_orbit_coupling_included": true, "bare_ionisation_energy_eV": 3.8, "bare_electron_affinity_eV": 0.92}, "fit": "2 cells of Sr₂NBr(10-14) on 1 of Sb₂Se₃(101), with [1-210] along [010], in 66.7 Å² and 116 atoms; the film is strained by +1.7% and −2.6% in the plane and +0.4% along its normal", "values": {"valence_offset_eV": -1.07, "conduction_offset_eV": 0.47, "work_of_separation_J_per_m2": 0.66, "shortest_distance_across_A": 2.0, "interface_dipole_eV": -3.17, "alignment": "straddling (type I), with the lower conduction edge in Sb₂Se₃ and the higher valence edge in Sb₂Se₃"}, "standard_errors": {}, "definitions": {"valence_offset_eV": "The film's valence edge less the substrate's.", "conduction_offset_eV": "The film's conduction edge less the substrate's.", "work_of_separation_J_per_m2": "The energy to part the interface into two relaxed slabs, with the film still strained.", "shortest_distance_across_A": "The shortest distance between an atom of the substrate and one of the film.", "interface_dipole_eV": "How far joining raises the film's levels against the substrate's, from where a common vacuum level puts them."}, "search": ["the learned potential PET-MAD, with D3's dispersion, relaxed 32 placings, and has a work of separation of 0.77 J/m² for this one", "Sb₂Se₃ ends, before relaxing and in one cell of its face, in Se, Se at 1.4 Å, Sb at 1.8 Å, SbSe at 2.2 Å", "Sr₂NBr ends, before relaxing and in one cell of its face, in SrNBr, Sr at 0.5 Å, SrNBr at 3.1 Å"], "other_endings": [], "bonding": "shortest distance across 2.00 Å (N–Se, the film's atom first); contacts within 1.17 times their covalent radii and 0.7 Å of both atoms' shortest: N–Se 1.5 per nm² at 2.00 Å, N–Sb 1.5 per nm² at 2.15 Å, Sr–Se 4.5 per nm² at 3.01–3.35 Å", "structure": {"cell_A": [[3.991, 0.0, 0.0], [0.0, 16.71, 0.0], [0.0, 0.0, 60.48]], "symbols": "Se Se Sb Se Sb Sb Se Sb Se Se Se Se Sb Se Sb Sb Se Sb Se Se Se Se Sb Se Sb Sb Se Sb Se Se Se Se Sb Se Sb Sb Se Sb Se Se Se Se Sb Se Sb Sb Se Sb Se Se Se Se Sb Se Sb Sb Se Sb Se Se Sr N Br Sr Sr N Br Sr Sr N Br Sr Sr N Br Sr Sr N Br Sr Sr N Br Sr Sr N Br Sr Sr N Br Sr Sr N Br Sr Sr N Br Sr Sr N Br Sr Sr N Br Sr Sr N Br Sr Sr N Br Sr", "substrate_atoms": 60, "positions_from_the_learned_potential_A": [[3.0, 14.91, 7.78], [1.0, 11.79, 9.04], [1.0, 14.41, 9.44], [0.99, 8.28, 9.48], [2.98, 6.59, 9.94], [2.99, 11.04, 10.87], [1.0, 4.12, 10.9], [2.99, 2.0, 11.52], [3.0, 13.41, 11.88], [1.0, 0.18, 12.24], [2.99, 6.96, 12.53], [1.0, 10.4, 13.05], [0.99, 5.1, 13.28], [2.99, 2.97, 13.91], [1.0, 12.84, 13.93], [1.0, 0.63, 14.89], [2.99, 15.55, 15.05], [2.99, 9.5, 15.39], [2.99, 12.14, 15.77], [2.99, 6.31, 15.96], [1.0, 9.39, 17.18], [1.0, 3.56, 17.38], [1.0, 6.2, 17.76], [1.0, 0.15, 18.09], [2.99, 15.07, 18.26], [2.99, 2.85, 19.22], [1.0, 12.73, 19.24], [2.99, 10.6, 19.85], [2.99, 5.29, 20.13], [1.0, 8.78, 20.61], [2.99, 15.53, 20.89], [1.0, 2.3, 21.37], [1.0, 13.71, 21.65], [2.99, 11.58, 22.26], [1.0, 4.74, 22.28], [1.0, 9.23, 23.24], [2.99, 7.45, 23.41], [2.99, 1.4, 23.74], [2.99, 4.04, 24.12], [2.99, 14.92, 24.31], [1.0, 1.29, 25.54], [1.0, 12.16, 25.73], [1.0, 14.81, 26.11], [1.0, 8.76, 26.44], [2.99, 6.97, 26.61], [2.99, 11.46, 27.57], [1.0, 4.62, 27.91], [2.99, 2.31, 28.93], [2.99, 13.92, 28.58], [1.0, 0.57, 29.45], [3.0, 7.49, 29.32], [0.99, 10.92, 29.67], [1.01, 5.71, 30.21], [3.0, 3.67, 31.26], [0.99, 13.5, 30.55], [0.99, 0.87, 32.74], [3.0, 15.77, 32.35], [2.99, 9.91, 31.46], [2.99, 12.44, 32.26], [1.0, 9.28, 33.58], [2.98, 14.03, 52.67], [0.98, 15.54, 52.25], [0.98, 11.44, 52.7], [2.98, 0.6, 52.19], [0.98, 15.72, 49.78], [2.98, 0.74, 49.58], [2.98, 13.22, 49.59], [0.99, 10.76, 49.35], [2.99, 0.78, 46.96], [0.99, 10.82, 46.7], [0.99, 15.0, 46.7], [2.99, 12.52, 46.42], [0.99, 10.88, 44.06], [2.99, 12.57, 43.8], [2.99, 0.04, 43.8], [0.99, 14.26, 43.53], [2.99, 12.63, 41.17], [0.99, 14.32, 40.9], [0.99, 10.14, 40.9], [2.99, 16.01, 40.63], [0.99, 14.4, 38.29], [2.98, 16.17, 37.96], [2.99, 11.9, 38.07], [0.99, 1.1, 37.7], [2.99, 16.09, 35.34], [0.98, 9.59, 35.51], [0.99, 13.68, 35.28], [2.98, 11.27, 35.0], [2.98, 5.68, 52.67], [0.98, 7.19, 52.25], [0.98, 3.08, 52.7], [2.98, 8.95, 52.19], [0.98, 7.36, 49.78], [2.98, 9.09, 49.58], [2.98, 4.87, 49.59], [0.99, 2.41, 49.35], [2.99, 9.14, 46.96], [0.99, 2.47, 46.7], [0.99, 6.65, 46.7], [2.99, 4.16, 46.42], [0.99, 2.53, 44.06], [2.99, 4.22, 43.8], [2.99, 8.4, 43.8], [0.99, 5.91, 43.53], [2.99, 4.28, 41.17], [0.99, 5.96, 40.9], [0.99, 1.79, 40.9], [2.99, 7.66, 40.63], [0.99, 5.99, 38.28], [2.98, 7.69, 38.0], [2.99, 3.53, 37.77], [0.99, 9.41, 37.9], [2.98, 7.75, 35.44], [0.99, 1.17, 34.85], [0.98, 5.36, 34.96], [2.98, 2.99, 34.41]], "relaxed_positions_A": [[3.0, 14.91, 7.78], [1.0, 11.79, 9.04], [1.0, 14.41, 9.44], [0.99, 8.28, 9.48], [2.98, 6.59, 9.94], [2.99, 11.04, 10.87], [1.0, 4.12, 10.9], [2.99, 2.0, 11.52], [3.0, 13.41, 11.88], [1.0, 0.18, 12.24], [2.99, 6.96, 12.53], [1.0, 10.4, 13.05], [0.99, 5.1, 13.28], [2.99, 2.97, 13.91], [1.0, 12.84, 13.93], [1.0, 0.63, 14.89], [2.99, 15.55, 15.05], [2.99, 9.5, 15.39], [2.99, 12.14, 15.77], [2.99, 6.31, 15.96], [1.0, 9.39, 17.18], [1.0, 3.56, 17.38], [1.0, 6.2, 17.76], [1.0, 0.15, 18.09], [2.99, 15.07, 18.26], [2.99, 2.85, 19.22], [1.0, 12.73, 19.24], [2.99, 10.6, 19.85], [2.99, 5.29, 20.13], [1.0, 8.78, 20.61], [2.99, 15.53, 20.89], [1.0, 2.3, 21.37], [1.0, 13.71, 21.65], [2.99, 11.58, 22.26], [1.0, 4.74, 22.28], [1.0, 9.23, 23.24], [2.99, 7.45, 23.41], [2.99, 1.4, 23.74], [2.99, 4.04, 24.12], [2.99, 14.92, 24.31], [1.0, 1.29, 25.54], [1.0, 12.16, 25.73], [1.0, 14.81, 26.11], [1.0, 8.76, 26.44], [2.99, 6.97, 26.61], [2.99, 11.46, 27.57], [1.0, 4.69, 27.92], [3.0, 2.34, 29.01], [2.99, 13.89, 28.58], [1.0, 0.64, 29.59], [3.0, 7.53, 29.28], [1.0, 10.8, 29.56], [1.0, 5.76, 30.22], [3.0, 3.77, 31.26], [0.99, 13.26, 30.63], [0.99, 0.78, 32.88], [3.01, 15.58, 32.41], [2.99, 9.61, 31.44], [2.99, 12.18, 32.28], [0.99, 9.18, 33.73], [2.98, 13.96, 52.8], [0.98, 15.47, 52.38], [0.98, 11.36, 52.83], [2.98, 0.52, 52.32], [0.98, 15.65, 49.91], [2.98, 0.66, 49.71], [2.98, 13.15, 49.72], [0.99, 10.69, 49.48], [2.98, 0.71, 47.09], [0.99, 10.75, 46.83], [0.99, 14.93, 46.83], [2.99, 12.44, 46.55], [0.99, 10.81, 44.19], [2.99, 12.5, 43.93], [2.98, -0.03, 43.93], [0.99, 14.19, 43.66], [2.98, 12.56, 41.3], [0.99, 14.25, 41.03], [0.99, 10.07, 41.03], [2.99, 15.94, 40.76], [0.99, 14.3, 38.4], [2.99, 16.04, 38.09], [2.99, 11.79, 38.21], [0.99, 0.98, 37.76], [2.99, 15.95, 35.4], [0.99, 9.4, 35.72], [0.99, 13.52, 35.39], [2.99, 11.11, 35.1], [2.98, 5.6, 52.8], [0.98, 7.12, 52.38], [0.98, 3.01, 52.83], [2.98, 8.88, 52.32], [0.98, 7.29, 49.91], [2.98, 9.02, 49.71], [2.98, 4.8, 49.72], [0.99, 2.34, 49.48], [2.98, 9.06, 47.09], [0.99, 2.4, 46.83], [0.99, 6.57, 46.83], [2.99, 4.09, 46.55], [0.99, 2.46, 44.19], [2.99, 4.14, 43.93], [2.98, 8.32, 43.93], [0.99, 5.84, 43.66], [2.98, 4.2, 41.3], [0.99, 5.89, 41.03], [0.99, 1.72, 41.03], [2.99, 7.58, 40.76], [0.99, 5.88, 38.41], [2.99, 7.56, 38.19], [2.99, 3.42, 37.93], [0.99, 9.29, 38.05], [2.99, 7.64, 35.57], [0.99, 1.01, 35.02], [0.99, 5.21, 35.1], [2.99, 2.86, 34.49]], "largest_force_eV_per_A": 0.051}, "notes_on_the_results": {"warnings": ["The joined cell has next to no gap in r²SCAN, so the offsets depend on how the states there are filled.", "The joined cell has rearranged, moving an atom of Sb in Sb₂Se₃ by 1.3 Å, and another search could end elsewhere."]}, "run_times": ["structure search with the learned potential PET-MAD and D3 (116 atoms): 291 s on 16 vCPUs (AMD EPYC).", "r²SCAN+rVV10 potentials and edges of a bulk crystal in our DFT code, 2 runs (4 to 20 atoms): 6 to 27 s each on 16 vCPUs (AMD EPYC, Intel Xeon).", "HSE06 band edges of a bulk crystal in our DFT code, 2 runs (4 to 20 atoms): 7 to 43 s each on 16 vCPUs (AMD EPYC).", "r²SCAN+rVV10 relaxation of a slab in our DFT code, 3 runs (56 to 116 atoms): 48 to 1,843 s each on 16 vCPUs (AMD EPYC, Intel Xeon).", "r²SCAN+rVV10 single point of a slab in our DFT code, 3 runs (56 to 116 atoms): 37 to 642 s each on 16 vCPUs (AMD EPYC, Intel Xeon)."]}